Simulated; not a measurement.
{"series": "Single impacts of Ar at 25 eV on monoclinic HfO₂(001), along the normal, aimed at a point 0.1 Å from the highest atom of the first element in the host's formula", "what_changes": "the surface's ending or coverage, and with it the atoms at the aim", "about": "These values are gathered from the members' own records, and the series may have further members that aren't given here. A pair of members is compared in the methods that have both. The methods disagree on it if two put it in opposite orders, each by more than any stated margin, and it's otherwise too close to tell if one is within that margin. Signs are counted likewise. A percentage is null where the mean size is within the margin. Agreement between methods doesn't show that they're right.", "quantities": [{"quantity": "the share of its energy that the projectile takes away, in %", "methods_and_checks": ["Each value is from one trajectory of a neutral atom into a slab at rest, by Born–Oppenheimer dynamics in VASP in the functional that is named. It hasn't been checked against measurements. The periodic cells are small, which can change what leaves and the damage. Such cells were tested against much larger ones with Ar, on a learned potential. Where either cell lost an atom off its top, both lost as many in about 70%. The counts of broken bonds differed by 28% of their mean. Bonds are judged by distance."], "members": [{"member": "a rearranged form of bare monoclinic HfO₂(001)", "note": "In r²SCAN: The Ar is reflected, and keeps 12.15 eV (48.6% of its energy). Nothing else leaves within 297 fs. No bond is left broken or new.", "r²SCAN": 48.6}, {"member": "aminated monoclinic HfO₂(001), with 3.8 bridging NH₂ and 3.8 bridging OH per nm²", "note": "In r²SCAN: The Ar is reflected, and keeps 12.45 eV (49.8% of its energy). Nothing else leaves within 145 fs. No bond is left broken or new. Its own record lists a doubt.", "r²SCAN": 49.8}, {"member": "hydroxylated monoclinic HfO₂(001), with 7.6 bridging OH per nm²", "note": "In r²SCAN: The Ar is reflected, and keeps 11.94 eV (47.8% of its energy). Nothing else leaves within 137 fs. Once relaxed, the slab's remaining atoms are within 0.6 Å of their places, and no bond between them is broken or new.", "r²SCAN": 47.8}, {"member": "aminated monoclinic HfO₂(001), with 3.8 bridging NH₂ and 3.8 bridging OH per nm², after adding 7.6 HF per nm²", "note": "In r²SCAN: The Ar is reflected, and keeps 1.70 eV (6.8% of its energy). Knocked clear, but too slow to get away: F, NH₃ (loose before the impact) and NH₃ (loose before the impact). Once relaxed, atoms of the slab that have moved by over 1 Å: 1 H (it began 0.1 Å beneath the host's top). The furthest move is 1.92 Å. Bonds between its remaining atoms that are broken: none. New ones: none. Its own record lists a doubt.", "r²SCAN": 6.8}, {"member": "hydroxylated monoclinic HfO₂(001), with 7.6 bridging OH per nm², after adding 7.6 HCl per nm²", "note": "In r²SCAN: The Ar is reflected, and keeps 1.42 eV (5.7% of its energy). Knocked off the top: HCl (loose before the impact) and HCl (loose before the impact). Knocked clear, but too slow to get away: Cl. Once relaxed, atoms of the slab that have moved by over 1 Å: 2 Cl and 4 H (the deepest began 0.2 Å beneath the host's top), of which 1 took a like atom's place (1 with no change of bonds, as when a group turns). The furthest move is 4.03 Å. Bonds between its remaining atoms that are broken: none. New ones: none. Its own record lists a doubt.", "r²SCAN": 5.7}, {"member": "hydroxylated monoclinic HfO₂(001), with 7.6 bridging OH per nm², after adding 7.6 HF per nm²", "note": "In r²SCAN: The Ar is reflected, and keeps 3.04 eV (12.2% of its energy). Knocked off the top: HF and H₂O. Once relaxed, atoms of the slab that have moved by over 1 Å: 1 O and 3 H (the deepest began 0.1 Å beneath the host's top), of which 2 took a like atom's place (2 with no change of bonds, as when a group turns). The furthest move is 2.09 Å. Bonds between its remaining atoms that are broken: 1 Hf–O. New ones: none. Still in the cell, but no longer within a bond's length of the slab: H₂O. Its own record lists a doubt.", "r²SCAN": 12.2}]}, {"quantity": "the projectile's greatest depth beneath the top layer of Hf atoms, in Å", "methods_and_checks": ["Each value is from one trajectory of a neutral atom into a slab at rest, by Born–Oppenheimer dynamics in VASP in the functional that is named. It hasn't been checked against measurements. That layer's height is the one above which the slab at rest has about one such atom per 30 Å²."], "members": [{"member": "a rearranged form of bare monoclinic HfO₂(001)", "note": "Its highest Hf, which is bonded to 5 O, lies 0.2 Å above that layer, and its highest atom of any kind 1.1 Å.", "r²SCAN": -1.65}, {"member": "aminated monoclinic HfO₂(001), with 3.8 bridging NH₂ and 3.8 bridging OH per nm²", "note": "Its highest Hf, which is bonded to 1 N and 5 O, lies 0.0 Å above that layer, and its highest atom of any kind 2.2 Å. Its own record lists a doubt.", "r²SCAN": -1.52}, {"member": "hydroxylated monoclinic HfO₂(001), with 7.6 bridging OH per nm²", "note": "Its highest Hf, which is bonded to 6 O, lies 0.0 Å above that layer, and its highest atom of any kind 1.7 Å.", "r²SCAN": -1.52}, {"member": "aminated monoclinic HfO₂(001), with 3.8 bridging NH₂ and 3.8 bridging OH per nm², after adding 7.6 HF per nm²", "note": "Its highest Hf, which is bonded to 5 O and 2 F, lies 0.0 Å above that layer, and its highest atom of any kind 4.5 Å. Its own record lists a doubt.", "r²SCAN": -1.9}, {"member": "hydroxylated monoclinic HfO₂(001), with 7.6 bridging OH per nm², after adding 7.6 HCl per nm²", "note": "Its highest Hf, which is bonded to 1 Cl and 6 O, lies 0.0 Å above that layer, and its highest atom of any kind 4.0 Å. Its own record lists a doubt.", "r²SCAN": -2.39}, {"member": "hydroxylated monoclinic HfO₂(001), with 7.6 bridging OH per nm², after adding 7.6 HF per nm²", "note": "Its highest Hf, which is bonded to 6 O and 1 F, lies 0.0 Å above that layer, and its highest atom of any kind 2.1 Å. Its own record lists a doubt.", "r²SCAN": -1.99}]}, {"quantity": "the greatest kinetic energy of any of the slab's atoms, in eV", "methods_and_checks": ["Each value is from one trajectory of a neutral atom into a slab at rest, by Born–Oppenheimer dynamics in VASP in the functional that is named. It hasn't been checked against measurements."], "members": [{"member": "a rearranged form of bare monoclinic HfO₂(001)", "r²SCAN": 10.28}, {"member": "aminated monoclinic HfO₂(001), with 3.8 bridging NH₂ and 3.8 bridging OH per nm²", "note": "Its own record lists a doubt.", "r²SCAN": 8.19}, {"member": "hydroxylated monoclinic HfO₂(001), with 7.6 bridging OH per nm²", "r²SCAN": 8.78}, {"member": "aminated monoclinic HfO₂(001), with 3.8 bridging NH₂ and 3.8 bridging OH per nm², after adding 7.6 HF per nm²", "note": "Its own record lists a doubt.", "r²SCAN": 11.6}, {"member": "hydroxylated monoclinic HfO₂(001), with 7.6 bridging OH per nm², after adding 7.6 HCl per nm²", "note": "Its own record lists a doubt.", "r²SCAN": 13.26}, {"member": "hydroxylated monoclinic HfO₂(001), with 7.6 bridging OH per nm², after adding 7.6 HF per nm²", "note": "Its own record lists a doubt.", "r²SCAN": 10.58}]}, {"quantity": "the potential energy at the step with the greatest force on the projectile, in eV", "methods_and_checks": ["Single points in VASP on structures from one r²SCAN trajectory for each member, counted from the slab at rest and the projectile far away. All the methods share those structures, and what an impact leaves is partly chance, so their agreement doesn't make a jump between members a trend. No such energy has been checked against a measurement."], "members": [{"member": "a rearranged form of bare monoclinic HfO₂(001)", "r²SCAN": 20.3, "r²SCAN+rVV10": 20.13, "PBEsol": 19.57, "RPBE": 21.06}, {"member": "aminated monoclinic HfO₂(001), with 3.8 bridging NH₂ and 3.8 bridging OH per nm²", "note": "Its own record lists a doubt.", "r²SCAN": 18.98, "r²SCAN+rVV10": 18.77, "PBEsol": 18.19, "RPBE": 19.91}, {"member": "hydroxylated monoclinic HfO₂(001), with 7.6 bridging OH per nm²", "r²SCAN": 19.52, "r²SCAN+rVV10": 19.32, "PBEsol": 18.73, "RPBE": 20.41}, {"member": "aminated monoclinic HfO₂(001), with 3.8 bridging NH₂ and 3.8 bridging OH per nm², after adding 7.6 HF per nm²", "note": "Its own record lists a doubt.", "r²SCAN": 7.96, "r²SCAN+rVV10": 7.79, "PBEsol": 7.46, "RPBE": 8.54}, {"member": "hydroxylated monoclinic HfO₂(001), with 7.6 bridging OH per nm², after adding 7.6 HCl per nm²", "note": "Its own record lists a doubt.", "r²SCAN": 10.09, "r²SCAN+rVV10": 9.94, "PBEsol": 9.36, "RPBE": 10.3}, {"member": "hydroxylated monoclinic HfO₂(001), with 7.6 bridging OH per nm², after adding 7.6 HF per nm²", "note": "Its own record lists a doubt.", "r²SCAN": 7.5, "r²SCAN+rVV10": 7.36, "PBEsol": 7.07, "RPBE": 7.97, "HSE06": 7.51}], "agreement": {"margin": 0.2, "all methods": {"on_each_member's_sign": {"agree": 6, "disagree": 0}, "on_each_pair's_order": {"agree": 15, "disagree": 0}}, "r²SCAN+rVV10 against r²SCAN": {"on_each_member's_sign": {"agree": 6, "disagree": 0}, "on_each_pair's_order": {"agree": 15, "disagree": 0}, "mean_difference": -0.173, "mean_absolute_difference_as_percent_of_the_mean_size": 1.2, "mean_absolute_difference_in_changes_between_members_as_percent_of_their_mean_size": 0.5}, "PBEsol against r²SCAN": {"on_each_member's_sign": {"agree": 6, "disagree": 0}, "on_each_pair's_order": {"agree": 15, "disagree": 0}, "mean_difference": -0.662, "mean_absolute_difference_as_percent_of_the_mean_size": 4.7, "mean_absolute_difference_in_changes_between_members_as_percent_of_their_mean_size": 2.5}, "RPBE against r²SCAN": {"on_each_member's_sign": {"agree": 6, "disagree": 0}, "on_each_pair's_order": {"agree": 15, "disagree": 0}, "mean_difference": 0.64, "mean_absolute_difference_as_percent_of_the_mean_size": 4.6, "mean_absolute_difference_in_changes_between_members_as_percent_of_their_mean_size": 4.7}}}, {"quantity": "the lasting energy of the relaxed slab and of all that left it, in eV", "methods_and_checks": ["Single points in VASP on structures from one r²SCAN trajectory for each member, counted from the slab at rest and the projectile far away. All the methods share those structures, and what an impact leaves is partly chance, so their agreement doesn't make a jump between members a trend. No such energy has been checked against a measurement. The periodic cells are small, which can change what leaves and the damage. Such cells were tested against much larger ones with Ar, on a learned potential. Where either cell lost an atom off its top, both lost as many in about 70%. The counts of broken bonds differed by 28% of their mean. Bonds are judged by distance."], "members": [{"member": "a rearranged form of bare monoclinic HfO₂(001)", "note": "No bond is left broken or new."}, {"member": "aminated monoclinic HfO₂(001), with 3.8 bridging NH₂ and 3.8 bridging OH per nm²", "note": "No bond is left broken or new. Its own record lists a doubt."}, {"member": "hydroxylated monoclinic HfO₂(001), with 7.6 bridging OH per nm²", "r²SCAN": 0.02, "r²SCAN+rVV10": 0.03, "PBEsol": 0.05, "RPBE": -0.08}, {"member": "aminated monoclinic HfO₂(001), with 3.8 bridging NH₂ and 3.8 bridging OH per nm², after adding 7.6 HF per nm²", "note": "It's left out, since something that couldn't get away along the normal was taken out. Its own record lists a doubt."}, {"member": "hydroxylated monoclinic HfO₂(001), with 7.6 bridging OH per nm², after adding 7.6 HCl per nm²", "note": "It's left out, since something that couldn't get away along the normal was taken out. Its own record lists a doubt."}, {"member": "hydroxylated monoclinic HfO₂(001), with 7.6 bridging OH per nm², after adding 7.6 HF per nm²", "note": "Its own record lists a doubt.", "r²SCAN": 2.88, "r²SCAN+rVV10": 3.36, "PBEsol": 2.84, "RPBE": 0.77}], "agreement": {"margin": 0.3, "all methods": {"on_each_member's_sign": {"agree": 1, "disagree": 0, "too_close_to_tell": 1}, "on_each_pair's_order": {"agree": 1, "disagree": 0}}, "r²SCAN+rVV10 against r²SCAN": {"on_each_member's_sign": {"agree": 1, "disagree": 0, "too_close_to_tell": 1}, "on_each_pair's_order": {"agree": 1, "disagree": 0}, "mean_difference": 0.245, "mean_absolute_difference_as_percent_of_the_mean_size": 16.9, "mean_absolute_difference_in_changes_between_members_as_percent_of_their_mean_size": 16.4}, "PBEsol against r²SCAN": {"on_each_member's_sign": {"agree": 1, "disagree": 0, "too_close_to_tell": 1}, "on_each_pair's_order": {"agree": 1, "disagree": 0}, "mean_difference": -0.005, "mean_absolute_difference_as_percent_of_the_mean_size": 2.4, "mean_absolute_difference_in_changes_between_members_as_percent_of_their_mean_size": 2.4}, "RPBE against r²SCAN": {"on_each_member's_sign": {"agree": 1, "disagree": 0, "too_close_to_tell": 1}, "on_each_pair's_order": {"agree": 1, "disagree": 0}, "mean_difference": -1.1, "mean_absolute_difference_as_percent_of_the_mean_size": 76.2, "mean_absolute_difference_in_changes_between_members_as_percent_of_their_mean_size": 70.3}}}]}